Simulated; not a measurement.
{"material": "P-4m2 InGaP₂(001) [zincblende (100)] on R-3m Ba₂NF(10-14)", "family": "junctions of semiconductors and insulators", "design": {"substrate": "Ba2NF", "film": "InGaP2", "fit": 1}, "method": "One abrupt interface between two stoichiometric slabs in vacuum, at 0 K, with the film strained to the substrate. Indices are on the axes of each space group's standard setting. Each crystal was relaxed beforehand in r²SCAN+rVV10 in VASP. The learned potential PET-MAD ranked its faces and endings, and with D3 chose the arrangement, and but for magnetic metals and some other magnets set the film's thinning and inner displacements and each slab's far face, which DFT holds as they are. r²SCAN+rVV10 in our DFT code (PAW, 480 eV, dipole correction) relaxed up to 6 Å on each side of the interface, and the same atoms of each slab alone, for up to three pairs of endings. The values are those of the pair with the highest work of separation less the cost of its two cuts, which is the potential's less what the bare slabs gain in DFT. A further search with PET-MAD and D3 then tried InGaP₂(001) with endings that keep alternate atoms of a plane, as on a chessboard. Its best pair of endings was relaxed in the same way, with its next if that was within 0.5 J/m², unless the potential put them over 1.5 J/m² behind the first search's best. They're ranked against single points of the first search's leading pair on that build, whose relaxed bare substrate they use where they share it. In that ranking the cuts' costs are from the bare slabs' DFT energies. Any lead of under 0.4 J/m² then counts as a tie, as does one against a further pair that rests on the cost of a slab whose two faces are unlike. Band edges are those of the unstrained bulk crystals in HSE06, plus any spin–orbit shift, lined up by the atoms' potentials in each slab's middle, and followed to the interface along any field there. The spin–orbit shifts of Ba₂NF and InGaP₂ are from r²SCAN in VASP.", "check_against_measurements": {"summary": "The valence offsets were compared with published measurements on 103 pairs, whatever face was measured, and the conduction offsets on 40, many of them derived from measured gaps. They were 0.91 and 0.93 eV off (root mean square). Half of the valence offsets were within 0.38 eV, but 19 missed by over 1 eV, and the worst by 3.9 eV. Sorted afterwards, those with a face that is said to be made neutral by a partly filled plane, or with a warning of a field, did no better than predicting no change, and those with a gap of over 6 eV were about 1.2 eV off. The work and the dipole are unchecked. About a fifth of the library was added after this comparison: most of its magnets, ordered alloys and semimetals, every crystal of over 24 atoms, and those with Pr, Nd or a noble gas.", "properties": {"valence offset": {"bar": "missed, with a mean error in a change of 0.92 eV, against a bar of 0.35 and 1.76 for predicting no change", "least_change_taken_as_resolved": "0.95 eV"}, "conduction offset": {"bar": "missed, with a mean error in a change of 0.70 eV, against a bar of 0.35 and 1.42 for predicting no change", "least_change_taken_as_resolved": "0.95 eV"}}}, "known_limit": "Our DFT code often warns that a k-mesh, which is shifted off Γ, lacks the crystal's symmetry. For 107 bulk crystals with that warning, the HSE06 gaps were within 0.1 eV of VASP's. Its effect on the slabs is untested.", "warnings": ["Under this face, InGaP₂'s ordered cell has planes with unlike shares of In and Ga, where a random alloy's are alike. So its bare levels and the values belong to this ordering and ending, and needn't be the alloy's.", "InGaP₂ is a small ordered cell, which stands for a crystal whose mixed atoms are usually disordered. Its gap and band edges may differ from a random one's by a few tenths of an eV.", "Nothing tests how far the two crystals would react in time, or whether this interface could be grown. Other faces, endings or oxygen contents can give very different values."], "caution": "Some of these results are doubtful; see the notes after them.", "substrate": {"formula": "Ba2NF", "space_group": "R-3m", "lattice_lengths_A": [3.977, 3.977, 19.709], "face": "(10-14)", "cells_in_the_ending": 1, "outer_planes_before_relaxing": "Ba₂NF, Ba₂NF at 2.9 Å", "on_the_relaxed_bare_face": "each element's outermost atom lies at a depth of 0.0 Å for Ba, 0.2 Å for F and 0.4 Å for N", "hse06_gap_eV": 1.84, "r2scan_rvv10_gap_without_spin_orbit_coupling_eV": 1.1, "spin_orbit_coupling_included": true, "bare_ionisation_energy_eV": 2.83, "bare_electron_affinity_eV": 0.99}, "film": {"formula": "InGaP2", "space_group": "P-4m2", "lattice_lengths_A": [3.985, 3.985, 5.709], "face": "(001)", "cells_in_the_ending": 2, "outer_planes_before_relaxing": "Ga, P₂ at 1.3 Å, In₂ at 2.9 Å", "on_the_relaxed_bare_face": "each element's outermost atom lies at a depth of 0.0 Å for Ga, 0.1 Å for P and 1.7 Å for In", "note": "The lattice lengths are the unstrained crystal's, and the bare levels the strained film's.", "hse06_gap_eV": 1.78, "r2scan_rvv10_gap_without_spin_orbit_coupling_eV": 1.39, "spin_orbit_coupling_included": true, "bare_ionisation_energy_eV": 5.34, "bare_electron_affinity_eV": 3.56}, "fit": "4 cells of InGaP₂(001) on 2 of Ba₂NF(10-14), with [010] along [1-210], in 63.7 Å² and 128 atoms; the film is strained by +0.6% and −0.2% in the plane and −0.1% along its normal", "values": {"valence_offset_eV": -0.43, "conduction_offset_eV": -0.49, "work_of_separation_J_per_m2": null, "shortest_distance_across_A": 1.85, "interface_dipole_eV": null, "alignment": "staggered (type II), with the lower conduction edge in InGaP₂ and the higher valence edge in Ba₂NF"}, "standard_errors": {"work_of_separation_J_per_m2": null, "valence_offset_eV": 0.12, "conduction_offset_eV": 0.12, "interface_dipole_eV": null, "shortest_distance_across_A": 0.12}, "definitions": {"valence_offset_eV": "The film's valence edge less the substrate's.", "conduction_offset_eV": "The film's conduction edge less the substrate's.", "work_of_separation_J_per_m2": "The energy to part the interface into two relaxed slabs, with the film still strained.", "shortest_distance_across_A": "The shortest distance between an atom of the substrate and one of the film.", "interface_dipole_eV": "How far joining raises the film's levels against the substrate's, from where a common vacuum level puts them.", "standard_errors": "Rough allowances for tied endings, a field in a slab, charge in r²SCAN's bands or a semimetal's gap on the k-mesh. They aren't statistical, and leave out the method's own error."}, "search": ["Ba₂NF ends, before relaxing and in one cell of its face, in Ba₂NF, Ba₂NF at 2.9 Å", "InGaP₂(001) is made neutral by a partly filled outer plane, and ends, before relaxing and in 2 cells of its face, in Ga, P₂ at 1.3 Å, In₂ at 2.9 Å", "InGaP₂'s indices are on its ordered cell's axes, and its (001) is the (100) face of its parent zincblende"], "other_endings": null, "bonding": "shortest distance across 1.85 Å (Ga–N, the film's atom first); contacts within 1.17 times their covalent radii and 0.7 Å of both atoms' shortest: Ga–N 1.6 per nm² at 1.85 Å, P–Ba 11.0 per nm² at 3.33–3.66 Å", "structure": {"cell_A": [[7.954, 0.0, 0.0], [0.0, 8.015, 0.0], [0.0, 0.0, 57.6]], "symbols": "Ba N F Ba Ba N F Ba Ba N F Ba Ba N F Ba Ba N F Ba Ba N F Ba Ba N F Ba Ba N F Ba Ba N F Ba Ba N F Ba Ba N F Ba Ba N F Ba Ba N F Ba Ba N F Ba Ba N F Ba Ba N F Ba Ga P P In In P P Ga Ga P P In In P P Ga Ga P P In In P P Ga Ga P P In In P P Ga Ga P P In In P P Ga Ga P P In In P P Ga Ga P P In In P P Ga Ga P P In In P P Ga", "substrate_atoms": 64, "positions_from_the_learned_potential_A": [[0.0, 0.51, 7.12], [1.99, 2.2, 7.47], [2.0, 6.34, 7.31], [3.97, 4.15, 7.35], [1.98, 2.36, 10.01], [3.98, 4.27, 10.03], [3.98, 0.23, 9.92], [1.99, 6.12, 10.14], [0.0, 4.28, 12.83], [1.99, 6.17, 12.91], [1.99, 2.16, 12.91], [3.98, 0.04, 13.0], [1.99, 6.25, 15.66], [3.98, 0.12, 15.74], [3.98, 4.13, 15.74], [1.99, 2.01, 15.82], [0.0, 0.21, 18.48], [1.99, 2.1, 18.56], [1.99, 6.1, 18.56], [3.98, 3.98, 18.64], [1.99, 2.18, 21.3], [3.98, 4.07, 21.38], [3.98, 0.06, 21.38], [1.99, 5.96, 21.46], [7.94, 4.13, 24.14], [2.05, 6.0, 24.36], [2.04, 1.92, 24.22], [4.05, 7.81, 24.48], [2.04, 5.82, 27.03], [7.71, 0.19, 26.68], [7.94, 3.9, 26.88], [1.73, 1.69, 27.33], [3.98, 0.51, 7.12], [5.97, 2.2, 7.47], [5.98, 6.34, 7.31], [7.95, 4.15, 7.35], [5.96, 2.36, 10.01], [7.95, 4.27, 10.03], [0.01, 0.23, 9.92], [5.96, 6.12, 10.14], [3.98, 4.28, 12.83], [5.97, 6.17, 12.91], [5.97, 2.16, 12.91], [7.95, 0.04, 13.0], [5.97, 6.25, 15.66], [7.95, 0.12, 15.74], [7.95, 4.13, 15.74], [5.97, 2.01, 15.82], [3.98, 0.21, 18.48], [5.97, 2.1, 18.56], [5.97, 6.1, 18.56], [7.95, 3.98, 18.64], [5.97, 2.18, 21.3], [7.95, 4.07, 21.38], [7.95, 0.06, 21.38], [5.97, 5.96, 21.46], [4.0, 4.1, 24.13], [5.97, 5.98, 24.14], [5.93, 2.03, 24.32], [0.04, 7.89, 24.24], [6.3, 6.22, 27.21], [3.95, 7.86, 27.25], [3.63, 3.62, 26.71], [5.95, 1.92, 27.22], [3.92, 3.88, 50.48], [7.89, 5.7, 50.4], [3.91, 6.07, 50.4], [1.93, 1.88, 48.76], [1.92, 5.88, 48.75], [1.92, 3.88, 47.21], [1.93, 7.89, 47.21], [3.91, 3.88, 45.91], [3.91, 7.89, 45.91], [7.89, 5.89, 44.61], [3.91, 5.89, 44.61], [1.92, 1.88, 43.06], [1.92, 5.89, 43.06], [1.92, 3.88, 41.52], [1.92, 7.89, 41.52], [3.91, 3.88, 40.21], [3.91, 7.89, 40.21], [7.89, 5.89, 38.91], [3.91, 5.89, 38.91], [1.92, 1.88, 37.36], [1.92, 5.89, 37.36], [1.92, 3.88, 35.82], [1.92, 7.89, 35.82], [3.91, 3.88, 34.51], [3.91, 7.89, 34.51], [7.9, 5.88, 33.2], [3.92, 5.89, 33.23], [1.95, 1.75, 31.65], [1.97, 5.95, 31.68], [2.12, 3.86, 30.07], [1.81, 7.83, 30.02], [3.94, 7.85, 29.1], [7.89, 7.89, 50.48], [3.92, 1.7, 50.4], [7.89, 2.06, 50.4], [5.9, 5.88, 48.76], [5.9, 1.88, 48.75], [5.9, 7.89, 47.21], [5.9, 3.88, 47.21], [7.89, 7.89, 45.91], [7.89, 3.88, 45.91], [3.91, 1.88, 44.61], [7.89, 1.88, 44.61], [5.9, 5.89, 43.06], [5.9, 1.88, 43.06], [5.9, 7.89, 41.52], [5.9, 3.88, 41.52], [7.89, 7.89, 40.21], [7.89, 3.88, 40.21], [3.91, 1.88, 38.91], [7.89, 1.88, 38.91], [5.9, 5.89, 37.36], [5.9, 1.88, 37.36], [5.9, 7.89, 35.82], [5.9, 3.88, 35.82], [7.89, 7.89, 34.51], [7.89, 3.88, 34.51], [3.9, 1.88, 33.22], [7.89, 1.89, 33.19], [5.88, 6.02, 31.67], [5.86, 1.83, 31.67], [6.06, 7.94, 30.05], [5.72, 3.94, 30.05], [7.9, 3.91, 30.17]], "relaxed_positions_A": [[0.0, 0.51, 7.12], [1.99, 2.2, 7.47], [2.0, 6.34, 7.31], [3.97, 4.15, 7.35], [1.98, 2.36, 10.01], [3.98, 4.27, 10.03], [3.98, 0.23, 9.92], [1.99, 6.12, 10.14], [0.0, 4.28, 12.83], [1.99, 6.17, 12.91], [1.99, 2.16, 12.91], [3.98, 0.04, 13.0], [1.99, 6.25, 15.66], [3.98, 0.12, 15.74], [3.98, 4.13, 15.74], [1.99, 2.01, 15.82], [0.0, 0.21, 18.48], [1.99, 2.1, 18.56], [1.99, 6.1, 18.56], [3.98, 3.98, 18.64], [1.99, 2.18, 21.3], [3.98, 4.07, 21.38], [3.98, 0.06, 21.38], [1.99, 5.96, 21.46], [7.95, 4.13, 24.15], [2.03, 6.03, 24.36], [2.04, 1.97, 24.3], [4.05, 7.87, 24.42], [2.05, 5.88, 27.0], [7.69, 0.33, 26.61], [7.95, 3.96, 26.9], [1.74, 1.74, 27.26], [3.98, 0.51, 7.12], [5.97, 2.2, 7.47], [5.98, 6.34, 7.31], [7.95, 4.15, 7.35], [5.96, 2.36, 10.01], [7.95, 4.27, 10.03], [0.01, 0.23, 9.92], [5.96, 6.12, 10.14], [3.98, 4.28, 12.83], [5.97, 6.17, 12.91], [5.97, 2.16, 12.91], [7.95, 0.04, 13.0], [5.97, 6.25, 15.66], [7.95, 0.12, 15.74], [7.95, 4.13, 15.74], [5.97, 2.01, 15.82], [3.98, 0.21, 18.48], [5.97, 2.1, 18.56], [5.97, 6.1, 18.56], [7.95, 3.98, 18.64], [5.97, 2.18, 21.3], [7.95, 4.07, 21.38], [7.95, 0.06, 21.38], [5.97, 5.96, 21.46], [3.99, 4.12, 24.14], [5.96, 6.01, 24.23], [5.88, 2.07, 24.28], [0.05, 7.95, 24.18], [6.32, 6.29, 27.1], [3.96, 7.93, 27.21], [3.61, 3.69, 26.71], [5.92, 2.03, 27.15], [3.91, 3.9, 50.49], [7.89, 5.72, 50.41], [3.91, 6.08, 50.41], [1.92, 1.89, 48.77], [1.92, 5.9, 48.76], [1.92, 3.89, 47.22], [1.92, 7.9, 47.22], [3.91, 3.9, 45.92], [3.91, 7.9, 45.92], [7.88, 5.9, 44.62], [3.91, 5.9, 44.62], [1.92, 1.89, 43.07], [1.92, 5.9, 43.07], [1.92, 3.9, 41.53], [1.92, 7.9, 41.53], [3.91, 3.9, 40.22], [3.91, 7.9, 40.22], [7.88, 5.9, 38.92], [3.91, 5.9, 38.92], [1.92, 1.89, 37.36], [1.92, 5.9, 37.36], [1.92, 3.9, 35.83], [1.92, 7.9, 35.83], [3.91, 3.9, 34.52], [3.91, 7.9, 34.52], [7.89, 5.9, 33.2], [3.92, 5.9, 33.23], [1.93, 1.77, 31.63], [1.96, 5.97, 31.66], [2.12, 3.88, 30.07], [1.81, 7.85, 29.99], [3.96, 7.89, 29.06], [7.89, 7.9, 50.49], [3.91, 1.71, 50.41], [7.88, 2.07, 50.41], [5.9, 5.9, 48.77], [5.89, 1.89, 48.76], [5.89, 7.9, 47.22], [5.9, 3.89, 47.22], [7.88, 7.9, 45.92], [7.88, 3.9, 45.92], [3.91, 1.89, 44.62], [7.88, 1.89, 44.62], [5.9, 5.9, 43.07], [5.9, 1.89, 43.07], [5.9, 7.9, 41.53], [5.9, 3.9, 41.53], [7.88, 7.9, 40.22], [7.88, 3.9, 40.22], [3.91, 1.89, 38.92], [7.88, 1.89, 38.92], [5.9, 5.9, 37.36], [5.9, 1.89, 37.36], [5.9, 7.9, 35.83], [5.9, 3.9, 35.83], [7.88, 7.9, 34.52], [7.88, 3.9, 34.52], [3.89, 1.89, 33.22], [7.88, 1.89, 33.2], [5.87, 6.04, 31.66], [5.85, 1.84, 31.66], [6.08, 7.95, 30.03], [5.69, 3.95, 30.06], [7.88, 3.93, 30.07]], "largest_force_eV_per_A": 0.047}, "notes_on_the_results": {"warnings": ["InGaP₂'s bare levels, and so the dipole, are those of its partly filled plane, and may be far from a real surface's. So may the line-up, where the crystals hardly bond.", "The joined cell has rearranged, moving an atom of Ga in InGaP₂ by 1.3 Å, and another search could end elsewhere.", "Another arrangement ties with the reported one, so its values could have come first."], "why_null": "Values of other_endings, work_of_separation_J_per_m2 and interface_dipole_eV that aren't known to be sound are left out."}, "run_times": ["structure search with the learned potential PET-MAD and D3 (128 atoms): 353 s on 16 vCPUs (AMD EPYC).", "r²SCAN+rVV10 potentials and edges of a bulk crystal in our DFT code, 2 runs (4 atoms): 5 s each on 16 vCPUs (AMD EPYC).", "HSE06 band edges of a bulk crystal in our DFT code, 2 runs (4 atoms): 5 to 8 s each on 16 vCPUs (AMD EPYC).", "r²SCAN+rVV10 relaxation of a slab in our DFT code, 5 runs (64 to 128 atoms): 54 to 480 s each on 16 vCPUs (AMD EPYC, Intel Xeon).", "r²SCAN+rVV10 single point of a slab in our DFT code, 5 runs (64 to 128 atoms): 83 to 372 s each on 16 vCPUs (AMD EPYC, Intel Xeon).", "structure search with the learned potential PET-MAD and D3 (128 atoms): 225 s on 16 vCPUs (AMD EPYC).", "r²SCAN+rVV10 single point of a slab in our DFT code, 3 runs (128 atoms): 171 to 323 s each on 32 vCPUs (Intel Xeon).", "r²SCAN+rVV10 single point of a slab in our DFT code, 4 runs (64 atoms): 39 to 294 s each on 16 vCPUs (AMD EPYC, Intel Xeon).", "potentials and band edges of a bulk crystal in our DFT code, in r²SCAN+rVV10, 2 runs (4 atoms): 4 to 6 s each on 16 vCPUs (AMD EPYC, Intel Xeon).", "r²SCAN+rVV10 relaxation of a slab in our DFT code, 2 runs (128 atoms): 1,029 to 1,158 s each on 16 vCPUs (Intel Xeon).", "r²SCAN+rVV10 relaxation of a slab in our DFT code, 2 runs (64 atoms): 158 to 232 s each on 8 vCPUs (Intel Xeon).", "energies of bare slabs, with their faces cut and relaxed, in the learned potential PET-MAD with D3, 2 runs (64 atoms): 28 to 32 s each on 4 vCPUs (AMD EPYC).", "HSE06 band edges of Ba₂NF, at listed points and over the zone, in our DFT code (4 atoms): 12 s on 16 vCPUs (Intel Xeon).", "HSE06 band edges of InGaP₂, at listed points and over the zone, in our DFT code (4 atoms): 10 s on 16 vCPUs (Intel Xeon)."]}